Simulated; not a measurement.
{"formula": "ZrMn3Pt12", "space_group": "P4/mmm", "property": "plasma frequency and Fermi velocity", "method": {"name": "r²SCAN", "program": "The DFT code and BoltzTraP2 26.3.1", "known_error": "In our tests on 28 metals, its plasma frequencies missed the measured ones by 13% in the median and were mostly too high, most of all in the magnets Fe and FeSn, at 1.7 and 2.6 times the measured."}, "notes": ["BoltzTraP2 interpolated the bands from 1377 irreducible k-points. The sums over the Fermi surface are at 300 K, without spin–orbit coupling. The plasma frequency is Drude's, unscreened. All electrons are taken to have one mean free path λ, which isn't calculated. Correlations that make electrons heavier are left out.", "These are the figures of the magnetic order that is given, and can change much with that order.", "The remaining notes are on the crystal's structure and ground state.", "r²SCAN can give a metal moments that are too large, or that the real one lacks, and can choose the wrong order."], "values": {"plasma_frequency_eV": 4.12, "rms_fermi_velocity_1e5_m_per_s": 3.79, "resistivity_times_mean_free_path_1e-16_ohm_m2": 12.5, "lowest_plasma_frequency_eV": 3.51, "highest_plasma_frequency_eV": 4.39, "resistivity_times_mean_free_path_along_best_axis_1e-16_ohm_m2": 11.2, "resistivity_times_mean_free_path_along_worst_axis_1e-16_ohm_m2": 16.6, "spin_polarisation_of_current_percent": 9}, "structure": {"cell": {"a": 3.946, "c": 15.72}, "sites": [["Zr", "1a", 0, 0, 0], ["Mn", "1b", 0, 0, 0.5], ["Mn", "2g", 0, 0, 0.2555], ["Pt", "1c", 0.5, 0.5, 0], ["Pt", "1d", 0.5, 0.5, 0.5], ["Pt", "2h", 0.5, 0.5, 0.2531], ["Pt", "4i", 0, 0.5, 0.129], ["Pt", "4i", 0, 0.5, 0.3771]], "relaxed_in": "r²SCAN", "starting_structure": "a guess, made by putting other elements into another crystal's structure, and relaxing or resizing it with learned potentials"}, "ground_state": {"method": "r²SCAN", "program": "dft", "energy_above_hull_meV_per_atom": 5, "magnetic_order": "ferromagnetic"}, "notes_on_the_results": {"notes": ["The plasma frequency is 4.39 eV in the ab plane and 3.51 along c, with a root mean square of 4.12.", "The resistivity times λ is 11.2 × 10⁻¹⁶ Ω m² in the ab plane and 16.6 along c, with a harmonic mean of 12.5.", "The mean plasma frequency is 3.04 eV for the majority spin and 2.78 eV for the minority spin, which add in squares. In these sums the two spins have 0.40 and 0.29 states per eV and atom, with root-mean-square velocities of 3.67 and 3.96 × 10⁵ m/s. With one relaxation time, the current's spin polarisation is 9%, in favour of the majority spin."]}, "run_times": {"this_property": ["r²SCAN single point with band energies, 20 runs (16 atoms, 1,152 k-points, spin-polarised): from 48 s (bands at 230 k-points) to 2.2 min (bands at 160 k-points) on 16 vCPUs, summing to 27 min.", "BoltzTraP2, band interpolation and Boltzmann transport, 5 runs (16 atoms, 26 bands): from 5 s (98 irreducible k-points) to 22 s (1,377 irreducible k-points) on 4 vCPUs (AMD EPYC), summing to 55 s.", "Together these used 7.2 vCPU-hours."]}}